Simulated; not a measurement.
{"title": "Diffusion of W through TiSi₂, as an interstitial", "series": ["Guests in TiSi₂, between the sites", "W in silicides, between the sites"], "method": "Plane-wave PAW DFT in our DFT code, in a neutral periodic cell of the ideal crystal, of fixed size, at 0 K, with no zero-point energy or spin–orbit coupling. The learned potential PET-OMat-S 1.0 proposed starting structures, and gives none of the values. r²SCAN relaxed them with quicker settings: a 2×2×2 k-mesh, a smearing of 0.2 eV, coarser grids, larger cores for a host's late metals, and plane waves that fade out around 390 eV. r²SCAN's energies are single points at those structures, on a 6×6×5 mesh (interpolated from a coarser one) with that cutoff at 390 eV and a search for lower electronic and magnetic states, and are extrapolated from a smearing of 0.1 eV to none. PBEsol, RPBE and optB86b-vdW gave single points on the coarse mesh, with spin only where r²SCAN has moments and with those structures stretched to each one's own lattice, and take r²SCAN's correction for the mesh.", "search": "The potential found 20 forms and tried 82 paths between them. r²SCAN then made 27 relaxations, screened the saddles that could matter by single points, and made 10 climbing-image elastic bands, from bent starts. No saddle's vibrations were calculated. The search lets the guest push out a host atom that stays near, but adds no other defect to the ideal crystal. This is diffusion through the perfect lattice, while in a real film grain boundaries are often much faster.", "definitions": "The migration barrier is the highest saddle of the lowest path found on which the guest can travel without end, over the defect's lowest form. The highest saddle over the guest's own element is the solution energy plus the barrier. The guest comes from body-centred cubic W. A relaxation volume is by how much the defect would swell the crystal at a fixed shape (which the bulk modulus also assumes), and directions are on the conventional cell's three axes.", "known_errors": "Interstitials' barriers in compounds haven't been checked against measurements. In tests, a final mesh 1.6 times as dense moved 9 barriers by 0.01 eV on average (0.4% of their size, and 0.03 eV at most), and 21 vacancies' formation energies by 0.03 eV on average (1.4% of their size, and 0.13 eV at most). Cells of twice the size moved 14 barriers by 0.09 eV on average (3.0% of their size, and 0.39 eV at most), and 12 vacancies' formation energies by 0.07 eV on average (2.3% of their size, and 0.29 eV at most). VASP in our DFT code's place moved 7 barriers by 0.01 eV on average (0.3% of their size, and 0.02 eV at most), and 4 vacancies' formation energies by 0.01 eV on average (0.3% of their size, and 0.02 eV at most). The search can miss a lower path or form. Of 53 routes that a test searched again, twice as hard and with other potentials, 4 ended with a saddle or a resting form over 0.1 eV lower, and 2 with one that much higher, by up to 23% of the barrier. ", "host": {"name": "TiSi₂", "structure": "the C54 phase", "space_group": "Fddd (70)", "r²SCAN lattice constants, Å": [4.779, 8.227, 8.523], "r²SCAN bulk modulus, GPa": 151, "supercell": "96 sites, at least 11.85 Å from their images", "formation energy, eV per atom": {"r²SCAN": -0.53, "PBEsol": -0.67, "RPBE": -0.52, "optB86b-vdW": -0.55}, "r²SCAN mean Bader charges, e": {"Ti": 1.25, "Si": -0.62}, "r²SCAN chemical potentials, in eV from the pure elements'": {"Ti-rich": {"Ti": 0.0, "Si": -0.79}, "Si-rich": {"Ti": -1.59, "Si": 0.0}}}, "values": {"migration barrier, eV": {"r²SCAN": 1.37, "PBEsol": 1.32, "RPBE": 1.23, "optB86b-vdW": 1.26}, "solution energy, eV": {"r²SCAN": 3.1, "PBEsol": 3.35, "RPBE": 3.12, "optB86b-vdW": 3.13}, "highest saddle over the guest's own element, eV": {"r²SCAN": 4.46, "PBEsol": 4.67, "RPBE": 4.36, "optB86b-vdW": 4.39}, "directions": "That barrier is for travel in all three dimensions.", "with the guest never resting on a host atom's site": {"lowest such form over the lowest of all, eV": {"r²SCAN": 0.33, "PBEsol": 0.34, "RPBE": 0.29, "optB86b-vdW": 0.31}, "migration barrier from that form, eV": {"r²SCAN": 1.04, "PBEsol": 0.98, "RPBE": 0.94, "optB86b-vdW": 0.96}}, "agreement": "r²SCAN, PBEsol, RPBE and optB86b-vdW put the migration barrier from 1.23 to 1.37 eV, a spread of 10% of r²SCAN's value."}, "rates": {"about": "Each is log₁₀ of a rate in s⁻¹, as ν exp(−E/kT) with that functional's energy. ν is 3.6 THz, the frequency in a sine-shaped well of the limiting hop's r²SCAN height, length and mass. That leaves out the entropy and the number of equivalent hops, which can add two or more decades, and an error of 0.1 eV is 0.75 decades at 400 °C.", "one interstitial's passages over the highest saddle": {"100 °C": {"r²SCAN": -5.9, "PBEsol": -5.2, "RPBE": -4.1, "optB86b-vdW": -4.5}, "400 °C": {"r²SCAN": 2.3, "PBEsol": 2.7, "RPBE": 3.3, "optB86b-vdW": 3.1}, "800 °C": {"r²SCAN": 6.1, "PBEsol": 6.4, "RPBE": 6.8, "optB86b-vdW": 6.6}}}, "the lowest form, in r²SCAN": {"form": "The guest is on a site of Ti, 0.22 Å from its centre. Empty or shared sites: Si (2.7 Å from the guest), Si (2.9 Å from the guest). An atom of Ti (2.5 Å from the guest) lies off the sites, 2.4 Å from an atom of Si. An atom of Si (2.9 Å from the guest) lies off the sites, 2.27 Å from an atom of Si. An atom of Si (4.0 Å from the guest) lies off the sites, 2.26 Å from an atom of Si.", "guest's nearest atoms' distances, Å": {"Si": [2.51, 2.56, 2.56, 2.67, 2.68, 2.68, 2.79, 2.85, 2.91], "Ti": [2.54, 3.03, 3.21]}, "guest's Bader charge, e": 0.02, "guest's Bader volume, Å³": 16.7, "guest's moment, μB": 0.0, "relaxation volume, Å³": 21.2, "atoms around the guest (x y z from it, Å)": "Si 1.07 -0.88 -2.09; Ti -1.95 -1.16 1.15; Si -1.36 0.61 -2.07; Si 1.28 0.86 2.04; Si 2.36 1.23 -0.04; Si 2.26 -1.44 0.07; Si -0.16 2.68 0.04; Si -2.52 1.20 0.03; Si -0.16 -2.85 0.07; Si -0.47 -0.33 2.85; Ti 1.04 1.94 -2.08; Ti -1.34 1.95 2.17; Ti -1.37 -2.16 -2.05; Ti 1.06 -2.20 2.21"}, "the highest saddle, in r²SCAN": {"on a hop in which": "the guest moves 1.36 Å and an atom of Si moves 1.15 Å", "guest's nearest atoms' distances, Å": {"Si": [2.37, 2.4, 2.54, 2.67, 2.92, 2.95, 3.0, 3.07], "Ti": [2.45, 2.72, 2.72, 3.0]}, "guest's moment, μB": 0.0, "relaxation volume, Å³": 24.6, "atoms around the guest (x y z from it, Å)": "Si 1.81 1.28 0.85; Si -0.98 -0.41 -2.16; Ti -2.17 -1.12 0.22; Si 0.41 -2.49 0.28; Si -2.01 1.74 0.26; Ti 1.62 1.06 -1.91; Ti -0.78 1.06 2.39; Si 1.56 -0.48 2.41; Si 1.51 -1.67 -1.90; Si -0.80 -1.69 2.35; Ti 2.80 -1.06 0.24; Si -0.78 2.31 -1.86; Ti 0.34 3.16 0.26"}, "path": {"about": "Energies here are r²SCAN's with the quicker settings, over form A, which is the lowest with the final ones. These hops can be repeated without end, and each round advances the guest by 2.96 Å along [0 1 -1] on average.", "forms": {"A": {"energy, eV": 0.0, "form": "The guest is on a site of Ti, 0.22 Å from its centre. Empty or shared sites: Si (2.7 Å from the guest), Si (2.9 Å from the guest). An atom of Ti (2.5 Å from the guest) lies off the sites, 2.4 Å from an atom of Si. An atom of Si (2.9 Å from the guest) lies off the sites, 2.27 Å from an atom of Si. An atom of Si (4.0 Å from the guest) lies off the sites, 2.26 Å from an atom of Si."}, "B": {"energy, eV": 0.36, "form": "The guest lies off the sites, 1.26 Å from the nearest. Empty or shared sites: Si (1.3 Å from the guest), Si (1.3 Å from the guest). An atom of Si (2.4 Å from the guest) lies off the sites, 2.27 Å from an atom of Si. An atom of Si (2.4 Å from the guest) lies off the sites, 2.27 Å from an atom of Si."}, "C": {"energy, eV": 1.02, "form": "The guest lies off the sites, 0.94 Å from the nearest. Empty or shared sites: Si (0.9 Å from the guest), Si (3.4 Å from the guest). An atom of Si (2.4 Å from the guest) lies off the sites, 2.25 Å from an atom of Si. An atom of Si (3.9 Å from the guest) lies off the sites, 2.25 Å from an atom of Si."}}, "hops": [{"from": "B", "to": "C", "in which": "the guest moves 1.36 Å and an atom of Si moves 1.15 Å", "top, eV": 1.39}, {"from": "C", "to": "C", "in which": "an atom of Si moves 1.31 Å, an atom of Si moves 1.31 Å, an atom of Si moves 1.07 Å and an atom of Si moves 1.07 Å", "top, eV": 1.22}, {"from": "C", "to": "B", "in which": "the guest moves 1.36 Å and an atom of Si moves 1.15 Å", "top, eV": 1.39}]}, "run_times": ["r²SCAN relaxation of the perfect supercell, in our DFT code (96 atoms): 31 s on 16 vCPUs (AMD EPYC).", "r²SCAN single points at the full cutoff, on the fine mesh with a search for lower electronic states, and on the coarse mesh, in our DFT code, 6 runs (96 to 97 atoms): 373 to 517 s each on 16 vCPUs (AMD EPYC).", "single points in PBEsol, RPBE, optB86b-vdW, in our DFT code, 2 runs (96 to 97 atoms): 50 to 459 s each on 8 vCPUs (AMD EPYC).", "relaxations of a reference crystal or molecule in each functional, in our DFT code, 8 runs (1 to 8 atoms): 4 to 85 s each on 8 vCPUs (AMD EPYC).", "a search for forms and paths with the learned potential PET-OMat-S 1.0, which only proposes structures, 2 runs (97 atoms): 619 to 884 s each on 8 vCPUs (AMD EPYC).", "a stretch of the search for the lowest path, which is many r²SCAN relaxations and elastic bands, in our DFT code, 2 runs (97 atoms): 685 to 2,950 s each on 16 vCPUs (AMD EPYC)."]}